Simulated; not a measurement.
{"property": "nucleation of a metal on a surface: a small cluster, flat against heaped", "metal": "Au", "atoms": 4, "substrate": "bare TiN(100)", "series": ["Au clusters on bare TiN(100), by the number of atoms", "Clusters of 4 atoms on bare TiN(100), by the metal", "Clusters of 4 Au atoms, by the substrate"], "slab": "The slab was cut from the bulk crystal, with 4 atomic layers. The lowest 2 are held at the bulk's places. Its cell has 104 atoms. ", "method": "Plane-wave PAW DFT, with a dipole correction, a 3×3 k-mesh and 0.15 eV of Gaussian smearing, from which the energies are extrapolated to none. r²SCAN+rVV10 (cutoff 510 eV) chose the structures. RPBE (510 eV) and PBEsol (510 eV) relaxed those again wherever they give a value, with no wider search. All are on r²SCAN+rVV10's lattice. In the DFT code each final energy had a search for lower electronic states with collinear spins, which doesn't try every magnetic order. There is no spin–orbit, zero-point or thermal term, and no vibrations were calculated. The free atom is in each method's lowest state, which needn't be the real atom's.", "search": "The learned potentials PET-MAD-S v1.6.0 and PET-OMat-S v1.0.0 (with D3) and a third one relaxed 530 random, grown and altered starts, and any that split or came within 4.3 Å of its periodic image was dropped. r²SCAN+rVV10 at 450 eV on a 2×2 k-mesh shifted off Γ began to relax 18 of their low structures, and went on with 5, of which 2 had the full settings. A potential also chose some of the relaxations' steps, but every structure here ends on DFT's own forces (at most 0.06 eV/Å, or 0.08 in the other relaxed methods).", "definitions": "A cluster is heaped if an atom sits on top of others, or stands over 1.2 Å above one and clearly further from the slab, so an upright one counts. Any other is called flat, and can be tilted, puckered or even three-dimensional. Either may be a saddle. One under which a bond of the slab has parted counts apart, as reacted. Reactions, alloying and defects weren't searched for. But for their difference, the energies are of the lower of flat and heaped, and a positive binding is a gain.", "known_errors": "This method missed our own marks against measurements. In r²SCAN+rVV10, dimers' binding on metals had a median error of 47% (0.09 eV; always guessing the measured median gives 34%), too strong in 6 of 14, with the right sign in 10 of 11 changes over 0.1 eV. Lone atoms' binding, nearly all on metals, had a median error of 26% (0.53 eV; always guessing the measured median gives 15%), too strong in 21 of 26, with the right sign in 48 of 62 changes over 0.1 eV. Whether the flat cluster of six is the lower gave the observed wetting in 50 of 59 pairs, and wrongly said 'wets' in 9 and 'does not wet' in 0, while guessing that metals alone are wetted gets 50. No nitride, silica or passivated face was among these. A search of twice the effort from another seed, on 25 random pairs of this sort, ended over 0.1 eV lower for 8 of 129 structures and as much higher for 1 (by at most 1.2 eV, or 11% of that one's binding against free atoms). It found 6 forms that the first hadn't, and missed 3. With a denser mesh (and a metal one layer thicker) or a wider sheet, the binding per atom of 12 clusters of four against free atoms moved by at most 0.09 eV (2%). Heaped less flat moved by at most 0.11 eV (10% of its mean size), but for one case whose new search missed the lowest heap, by 2.0 eV.", "doubts": ["Some of these results are doubtful; see the notes after them."], "energies_eV": {"heaped less flat, for the whole cluster (positive if flat is lower)": {"r²SCAN+rVV10": 1.01, "RPBE": 1.27, "PBEsol": 0.72}, "binding per atom, against lone adatoms": {"r²SCAN+rVV10": 0.24, "RPBE": 0.09, "PBEsol": 0.32}, "binding of the last atom, against a lone adatom": {"r²SCAN+rVV10": 0.62, "RPBE": 0.42, "PBEsol": 0.71}, "energy per atom over the bulk metal": {"r²SCAN+rVV10": 0.74, "RPBE": 0.3, "PBEsol": 0.83}, "binding per atom, against free atoms": {"r²SCAN+rVV10": 3.08, "RPBE": 2.15, "PBEsol": 2.9}, "binding against two clusters, of 2 and 2 atoms": {"r²SCAN+rVV10": 0.84, "RPBE": 0.81, "PBEsol": 1.0}}, "agreement_on_the_sign": {"heaped less flat, for the whole cluster (positive if flat is lower)": "all 3 methods agree", "binding per atom, against lone adatoms": "all 3 methods agree"}, "structures_in_r²SCAN+rVV10": {"surface_cell_ang": [[10.77, 0.0], [0.0, 10.77]], "flat": {"shape": "a line", "raised_atoms": 0, "distances_between_neighbours_ang": [2.59, 2.64, 2.64], "each_atom's_nearest_in_the_slab_ang": ["Ti 2.66", "Ti 2.68", "Ti 2.66", "Ti 2.68"], "heights_over_the_clean_slab's_highest_atom_but_H_ang": [2.59, 2.61, 2.59, 2.61], "largest_move_of_a_slab_atom_but_H_ang": 0.14, "bader_charge_e": -1.32, "atoms'_Hirshfeld_moments_muB": [0.0, 0.0, 0.0, 0.0], "moment_of_the_cell_muB": 0.0, "work_function_eV": 4.13, "binding_within_the_cluster_lifted_off_and_frozen_eV": 5.57, "binding_of_that_frozen_cluster_to_the_slab_eV": 6.74, "distance_to_its_periodic_image_ang": 6.0, "atoms_from_its_middle_ang": ["Au -2.17 -3.28 -0.01", "Au 0.72 1.08 0.01", "Au 2.17 3.28 -0.01", "Au -0.72 -1.08 0.01"], "nearest_slab_atoms_ang": ["Ti -2.47 -3.71 -2.61", "Ti 2.47 3.71 -2.61", "Ti 0.82 1.23 -2.66", "Ti -0.82 -1.23 -2.66", "N 0.39 3.32 -2.67", "N -0.39 -3.32 -2.67", "N -2.92 -1.63 -2.67", "N 2.91 1.63 -2.67", "N 1.26 -0.84 -2.67", "N -1.26 0.84 -2.67"]}, "heaped": {"shape": "three-dimensional", "raised_atoms": 1, "distances_between_neighbours_ang": [2.51, 2.82, 2.84, 2.85, 3.06, 3.06], "each_atom's_nearest_in_the_slab_ang": ["N 4.60", "N 2.11", "Ti 2.69, N 2.93, Ti 2.97, N 2.98", "Ti 2.70, N 2.94, Ti 2.96, N 2.98"], "heights_over_the_clean_slab's_highest_atom_but_H_ang": [4.29, 2.04, 2.38, 2.38], "largest_move_of_a_slab_atom_but_H_ang": 0.18, "bader_charge_e": -1.22, "atoms'_Hirshfeld_moments_muB": [0.0, 0.0, 0.0, 0.0], "moment_of_the_cell_muB": 0.0, "work_function_eV": 4.22, "binding_within_the_cluster_lifted_off_and_frozen_eV": 5.41, "binding_of_that_frozen_cluster_to_the_slab_eV": 5.89, "distance_to_its_periodic_image_ang": 7.8, "atoms_from_its_middle_ang": ["Au -0.42 0.28 1.52", "Au -1.36 0.90 -0.73", "Au 0.11 -1.77 -0.39", "Au 1.67 0.58 -0.39"], "nearest_slab_atoms_ang": ["N -1.81 1.20 -2.77", "Ti 1.11 -2.54 -2.76", "Ti 2.78 -0.05 -2.76", "Ti 0.38 1.62 -2.85", "Ti -1.36 -0.98 -2.85", "N 0.70 -0.47 -2.96", "N 2.38 2.06 -2.87", "N -0.99 -2.99 -2.88", "Ti -2.19 3.29 -2.90", "Ti -3.88 0.77 -2.91"]}}, "lone_adatom": {"binding_against_the_free_atom_eV": {"r²SCAN+rVV10": 2.83, "RPBE": 2.07, "PBEsol": 2.58}, "in_r²SCAN+rVV10": {"each_atom's_nearest_in_the_slab_ang": ["Ti 2.52"], "heights_over_the_clean_slab's_highest_atom_but_H_ang": [2.55], "largest_move_of_a_slab_atom_but_H_ang": 0.19, "bader_charge_e": -0.62, "atoms'_Hirshfeld_moments_muB": [0.0], "moment_of_the_cell_muB": 0.0, "work_function_eV": 3.58}}, "free_atom's_unpaired_electrons": {"r²SCAN+rVV10": 1.0, "RPBE": 1.0, "PBEsol": 1.0}, "bulk_metal_cohesive_energy_eV": {"r²SCAN+rVV10": 3.82, "RPBE": 2.46, "PBEsol": 3.73}, "clean_slab_in_r²SCAN+rVV10": {"work_function_eV": 2.77}, "other_runs": "Those of the lone adatom, the clean slab and the other references are in this pair's record of two atoms, and each smaller cluster's in its own.", "notes_on_the_results": {"doubts": ["With 4 Au a learned potential gave a lower structure that came too near its periodic image, such as an endless chain, so a larger cell may hold a lower and longer shape.", "The program questioned the state or energy of the lone adatom in r²SCAN+rVV10 (unconfirmed_nonmagnetic_state)."]}, "run_times": ["relaxations with a learned potential, and not DFT, 5 runs (108 atoms): 1 to 13 s each on one shared H100.", "search for a cluster's structures on the learned potential PET-MAD-S v1.6.0 (108 atoms): 720 s on 8 vCPUs (AMD EPYC).", "search for a cluster's structures on the learned potential PET-OMat-S v1.0.0 (108 atoms): 542 s on 8 vCPUs (AMD EPYC).", "r²SCAN+rVV10 points of a first look at a cluster, in the DFT code, 7 runs (108 atoms): 110 to 135 s each on 8 vCPUs (AMD EPYC).", "r²SCAN+rVV10 points of a first look at a cluster (first steps chosen on PET-MAD-S v1.6.0, corrected to them), in the DFT code, 6 runs (108 atoms): 121 to 149 s each on 8 vCPUs (AMD EPYC).", "r²SCAN+rVV10 points of a first look at a cluster (first steps chosen on PET-OMat-S v1.0.0, corrected to them), in the DFT code, 5 runs (108 atoms): 125 to 160 s each on 8 vCPUs (AMD EPYC).", "r²SCAN+rVV10 points that relax a cluster, with the search for lower states (first steps chosen on PET-MAD-S v1.6.0, corrected to them), in the DFT code (108 atoms): 879 s on 32 vCPUs (AMD EPYC).", "r²SCAN+rVV10 points that relax a cluster, with the search for lower states (first steps chosen on PET-OMat-S v1.0.0, corrected to them), in the DFT code (108 atoms): 483 s on 32 vCPUs (AMD EPYC).", "RPBE points that relax a cluster, with the search for lower states (first steps chosen on PET-MAD-S v1.6.0, corrected to them), in the DFT code (108 atoms): 318 s on 32 vCPUs (AMD EPYC).", "PBEsol points that relax a cluster, with the search for lower states (first steps chosen on PET-MAD-S v1.6.0, corrected to them), in the DFT code (108 atoms): 250 s on 32 vCPUs (AMD EPYC).", "r²SCAN+rVV10 single points of a cluster lifted off its slab, with the search for lower states, in the DFT code, 2 runs (4 atoms): 54 to 125 s each on 8 vCPUs (AMD EPYC).", "RPBE points that relax a cluster, with the search for lower states (first steps chosen on PET-OMat-S v1.0.0, corrected to them), in the DFT code (108 atoms): 303 s on 32 vCPUs (AMD EPYC).", "PBEsol points that relax a cluster, with the search for lower states (first steps chosen on PET-OMat-S v1.0.0, corrected to them), in the DFT code (108 atoms): 346 s on 32 vCPUs (AMD EPYC)."]}